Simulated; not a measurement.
{"formula": "Ba3Rh2ZrO9", "space_group": "P6_3/mmc", "property": "Bader charges", "method": {"name": "r²SCAN, with Bader's analysis of the density", "program": "our DFT code", "known_error": "In our tests on over 100 crystals, our DFT code's and VASP's mean charges of an element differed by 0.01 e in the median, and by about 0.3 e at most, in perchlorates, where our DFT code's match a calculation with all the electrons."}, "notes": ["Sites are numbered by element in the order of the structure's list, and are given only where an element's atoms differ by 0.05 e or more.", "A Bader charge is not an oxidation state: in a salt it's usually smaller, and in an alloy it also counts how the atoms share the space.", "Our own script averages the atoms' charges, and gives any maximum of the density on a bond between two like atoms of a non-metal or metalloid to those atoms.", "Electrons between the atoms, as in an electride, count as an atom's unless the density has a maximum there.", "The remaining notes are on the crystal's structure and ground state.", "Without a U, r²SCAN can turn an insulating oxide or halide with moments into a metal.", "r²SCAN can give a metal moments that are too large, or that the real one lacks, and can choose the wrong order."], "caution": "The crystal's structure or ground state is in some doubt; see the notes after the results.", "structure": {"cell": {"a": 5.799, "c": 14.375}, "sites": [["Ba", "2b", 0, 0, 0.25], ["Ba", "4f", "1/3", "2/3", 0.0928], ["Rh", "4f", "1/3", "2/3", 0.6606], ["Zr", "2a", 0, 0, 0], ["O", "6h", 0.5131, 0.0262, 0.25], ["O", "12k", 0.1696, 0.3392, 0.5826]], "relaxed_in": "r²SCAN", "starting_structure": "a guess, made by putting other elements into another crystal's structure, and relaxing or resizing it with learned potentials"}, "values": {"mean_charges_e": {"Ba": 1.61, "Rh": 1.58, "Zr": 2.6, "O": -1.18}, "charges_of_unlike_sites_e": {"O1": -1.05, "O2": -1.24}, "mean_basin_volumes_Å3": {"Ba": 22.0, "Rh": 10.5, "Zr": 9.8, "O": 12.5}}, "ground_state": {"method": "r²SCAN", "program": "our DFT code", "energy_above_hull_meV_per_atom": 0, "magnetic_order": "ferromagnetic"}, "notes_on_the_results": {"notes": ["The remaining notes are on the crystal's structure and ground state.", "The Rh ions lie on a symmetry axis and, by a rough count from the net moment, may have their d level partly filled, and no run started from a Jahn–Teller distortion that alternates from ion to ion. So r²SCAN could have missed a gap that needs such a distortion, or an order of the orbitals or charges.", "The ground state's Fermi level lies about 0.5 eV below a gap of about 1.6 eV, with 4 holes between them for every 30 atoms.", "The ground state leaves out spin–orbit coupling, which is strong on Rh, and can change or remove the moments, and with them the order and any gap."]}, "run_times": {"this_property": ["Our DFT code, r²SCAN single point with Bader charges (30 atoms, 324 k-points, spin-polarised): 63 s on 16 vCPUs (AMD EPYC)."]}}